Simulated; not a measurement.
{"series": "Selective deposition: InCp [(cyclopentadienyl)indium] on a layer of aniline on each surface", "what_changes": "the surface", "about": "These values are gathered from the members' own records, and the series may have further members that aren't given here. A pair of members is compared in the methods that have both. The methods disagree on it if two put it in opposite orders, each by more than any stated margin, and it's otherwise too close to tell if one is within that margin. Signs are counted likewise. A percentage is null where the mean size is within the margin. Agreement between methods doesn't show that they're right.", "quantities": [{"quantity": "the whole precursor's adsorption energy on the full layer, in eV", "methods_and_checks": ["Plane-wave PAW DFT on slabs in the DFT code. Learned potentials proposed the structures, r²SCAN+rVV10 converged them, and any other method is a single point on those. Energies have no zero-point terms. Each member has the fastest of its searched reactions, by transition-state theory at 250 °C and 10 Pa, so the sort can change along the series. A product can fall back until its by-product leaves, or until a further step uses it up, which is assumed to take a second. An H atom that splits off an arriving molecule on a metal is assumed not to return. The layer is one packing in a small periodic cell, on an ideal slab, and a missing molecule repeats in every cell. A real layer has a range of gaps, and boundaries and dirt, and can spread aside to make room. A co-reactant can also change it, as by hydrolysing a silane's remaining ligands. So these numbers don't say whether a real film grows. No barrier in a layer has been checked against a measurement. Forty cases on layers were searched again, from another seed and with twice the effort. In r²SCAN+rVV10, 76 bound states moved by 0.06 eV on average (5% of the binding), and three were lower by 0.2 to 0.9 eV. 126 reactions' tops moved by 0.15 eV (13% of their mean distance from the gas's level): 12 were lower by 0.2 to 1.3 eV, and 14 higher by 0.2 to 1.0. So the fastest rate at 250 °C moved over a hundredfold on 17 of 75 faces. Both searches share their potentials and their rules for sites, and can miss the same path. These are calculated steps on ideal slabs, and no forecast of whether or where a film grows, even where the methods agree. A rule that we built on such steps called 22 of 50 published cases of selective deposition rightly (44%), where always saying “no selectivity” gets 25."], "members": [{"member": "amorphous Al₂O₃ with 7.2 OH per nm²", "r²SCAN+rVV10": -0.35, "rev-vdW-DF2": -0.3, "optB88-vdW": -0.44, "HSE06-D3(BJ)": -0.36, "ωB97M-V": -0.41}, {"member": "amorphous HfO₂ with 6.7 OH per nm²", "r²SCAN+rVV10": -0.49, "rev-vdW-DF2": -0.41, "optB88-vdW": -0.57, "HSE06-D3(BJ)": -0.51, "ωB97M-V": -0.55}, {"member": "bare Mo(110)", "r²SCAN+rVV10": -0.57, "rev-vdW-DF2": -0.49, "optB88-vdW": -0.63}, {"member": "bare TiN(100)", "r²SCAN+rVV10": -0.29, "rev-vdW-DF2": -0.26, "optB88-vdW": -0.38}], "agreement": {"margin": 0.1, "all methods": {"on_each_member's_sign": {"agree": 4, "disagree": 0}, "on_each_pair's_order": {"agree": 4, "disagree": 0, "too_close_to_tell": 2}}, "rev-vdW-DF2 against r²SCAN+rVV10": {"on_each_member's_sign": {"agree": 4, "disagree": 0}, "on_each_pair's_order": {"agree": 4, "disagree": 0, "too_close_to_tell": 2}, "mean_difference": 0.06, "mean_absolute_difference_as_percent_of_the_mean_size": 14.1, "mean_absolute_difference_in_changes_between_members_as_percent_of_their_mean_size": 18.4}, "optB88-vdW against r²SCAN+rVV10": {"on_each_member's_sign": {"agree": 4, "disagree": 0}, "on_each_pair's_order": {"agree": 4, "disagree": 0, "too_close_to_tell": 2}, "mean_difference": -0.08, "mean_absolute_difference_as_percent_of_the_mean_size": 18.8, "mean_absolute_difference_in_changes_between_members_as_percent_of_their_mean_size": 10.2}, "HSE06-D3(BJ) against r²SCAN+rVV10": {"on_each_member's_sign": {"agree": 2, "disagree": 0}, "on_each_pair's_order": {"agree": 1, "disagree": 0}, "mean_difference": -0.015, "mean_absolute_difference_as_percent_of_the_mean_size": 3.6, "mean_absolute_difference_in_changes_between_members_as_percent_of_their_mean_size": 7.1}, "ωB97M-V against r²SCAN+rVV10": {"on_each_member's_sign": {"agree": 2, "disagree": 0}, "on_each_pair's_order": {"agree": 1, "disagree": 0}, "mean_difference": -0.06, "mean_absolute_difference_as_percent_of_the_mean_size": 14.3, "mean_absolute_difference_in_changes_between_members_as_percent_of_their_mean_size": 0.0}}}, {"quantity": "the energy of the fastest reaction's top on the full layer, from the reactants, in eV", "methods_and_checks": ["Plane-wave PAW DFT on slabs in the DFT code. Learned potentials proposed the structures, r²SCAN+rVV10 converged them, and any other method is a single point on those. Energies have no zero-point terms. Each member has the fastest of its searched reactions, by transition-state theory at 250 °C and 10 Pa, so the sort can change along the series. A product can fall back until its by-product leaves, or until a further step uses it up, which is assumed to take a second. An H atom that splits off an arriving molecule on a metal is assumed not to return. The layer is one packing in a small periodic cell, on an ideal slab, and a missing molecule repeats in every cell. A real layer has a range of gaps, and boundaries and dirt, and can spread aside to make room. A co-reactant can also change it, as by hydrolysing a silane's remaining ligands. So these numbers don't say whether a real film grows. No barrier in a layer has been checked against a measurement. Forty cases on layers were searched again, from another seed and with twice the effort. In r²SCAN+rVV10, 76 bound states moved by 0.06 eV on average (5% of the binding), and three were lower by 0.2 to 0.9 eV. 126 reactions' tops moved by 0.15 eV (13% of their mean distance from the gas's level): 12 were lower by 0.2 to 1.3 eV, and 14 higher by 0.2 to 1.0. So the fastest rate at 250 °C moved over a hundredfold on 17 of 75 faces. Both searches share their potentials and their rules for sites, and can miss the same path. These are calculated steps on ideal slabs, and no forecast of whether or where a film grows, even where the methods agree. A rule that we built on such steps called 22 of 50 published cases of selective deposition rightly (44%), where always saying “no selectivity” gets 25."], "members": [{"member": "amorphous Al₂O₃ with 7.2 OH per nm²", "note": "O–H* + InCp → O–In* + CpH.", "r²SCAN+rVV10": 1.65, "rev-vdW-DF2": 1.84, "optB88-vdW": 1.65, "HSE06-D3(BJ)": 1.69, "ωB97M-V": 1.53}, {"member": "amorphous HfO₂ with 6.7 OH per nm²", "note": "O–H* + InCp → O–In* + CpH.", "r²SCAN+rVV10": 1.56, "rev-vdW-DF2": 1.68, "optB88-vdW": 1.44, "HSE06-D3(BJ)": 1.48, "ωB97M-V": 1.68}, {"member": "bare Mo(110)", "note": "[C₆H₅N]H* + InCp → [C₆H₅N]In* + CpH, where the inhibitor's group is in square brackets.", "r²SCAN+rVV10": 1.17, "rev-vdW-DF2": 1.21, "optB88-vdW": 1.08}, {"member": "bare TiN(100)", "note": "[C₆H₆N]* + InCp → C₅H₅* + [C₆H₆N]In, where the inhibitor's group is in square brackets. Its top is a constrained structure, and no saddle.", "r²SCAN+rVV10": 3.7, "rev-vdW-DF2": 3.96, "optB88-vdW": 3.81}], "agreement": {"margin": 0.1, "all methods": {"on_each_member's_sign": {"agree": 4, "disagree": 0}, "on_each_pair's_order": {"agree": 5, "disagree": 1}}, "rev-vdW-DF2 against r²SCAN+rVV10": {"on_each_member's_sign": {"agree": 4, "disagree": 0}, "on_each_pair's_order": {"agree": 5, "disagree": 0, "too_close_to_tell": 1}, "mean_difference": 0.152, "mean_absolute_difference_as_percent_of_the_mean_size": 7.5, "mean_absolute_difference_in_changes_between_members_as_percent_of_their_mean_size": 9.5}, "optB88-vdW against r²SCAN+rVV10": {"on_each_member's_sign": {"agree": 4, "disagree": 0}, "on_each_pair's_order": {"agree": 5, "disagree": 0, "too_close_to_tell": 1}, "mean_difference": -0.025, "mean_absolute_difference_as_percent_of_the_mean_size": 4.0, "mean_absolute_difference_in_changes_between_members_as_percent_of_their_mean_size": 10.2}, "HSE06-D3(BJ) against r²SCAN+rVV10": {"on_each_member's_sign": {"agree": 2, "disagree": 0}, "on_each_pair's_order": {"agree": 0, "disagree": 0, "too_close_to_tell": 1}, "mean_difference": -0.02, "mean_absolute_difference_as_percent_of_the_mean_size": 3.7, "mean_absolute_difference_in_changes_between_members_as_percent_of_their_mean_size": null}, "ωB97M-V against r²SCAN+rVV10": {"on_each_member's_sign": {"agree": 2, "disagree": 0}, "on_each_pair's_order": {"agree": 0, "disagree": 0, "too_close_to_tell": 1}, "mean_difference": 0.0, "mean_absolute_difference_as_percent_of_the_mean_size": 7.5, "mean_absolute_difference_in_changes_between_members_as_percent_of_their_mean_size": null}}}, {"quantity": "the whole precursor's adsorption energy on the layer with one molecule missing, in eV", "methods_and_checks": ["Plane-wave PAW DFT on slabs in the DFT code. Learned potentials proposed the structures, r²SCAN+rVV10 converged them, and any other method is a single point on those. Energies have no zero-point terms. Each member has the fastest of its searched reactions, by transition-state theory at 250 °C and 10 Pa, so the sort can change along the series. A product can fall back until its by-product leaves, or until a further step uses it up, which is assumed to take a second. An H atom that splits off an arriving molecule on a metal is assumed not to return. The layer is one packing in a small periodic cell, on an ideal slab, and a missing molecule repeats in every cell. A real layer has a range of gaps, and boundaries and dirt, and can spread aside to make room. A co-reactant can also change it, as by hydrolysing a silane's remaining ligands. So these numbers don't say whether a real film grows. No barrier in a layer has been checked against a measurement. Forty cases on layers were searched again, from another seed and with twice the effort. In r²SCAN+rVV10, 76 bound states moved by 0.06 eV on average (5% of the binding), and three were lower by 0.2 to 0.9 eV. 126 reactions' tops moved by 0.15 eV (13% of their mean distance from the gas's level): 12 were lower by 0.2 to 1.3 eV, and 14 higher by 0.2 to 1.0. So the fastest rate at 250 °C moved over a hundredfold on 17 of 75 faces. Both searches share their potentials and their rules for sites, and can miss the same path. These are calculated steps on ideal slabs, and no forecast of whether or where a film grows, even where the methods agree. A rule that we built on such steps called 22 of 50 published cases of selective deposition rightly (44%), where always saying “no selectivity” gets 25."], "members": [{"member": "amorphous Al₂O₃ with 7.2 OH per nm²", "r²SCAN+rVV10": -0.45, "rev-vdW-DF2": -0.39, "optB88-vdW": -0.55, "HSE06-D3(BJ)": -0.49, "ωB97M-V": -0.49}, {"member": "amorphous HfO₂ with 6.7 OH per nm²", "r²SCAN+rVV10": -0.66, "rev-vdW-DF2": -0.5, "optB88-vdW": -0.76, "HSE06-D3(BJ)": -0.76, "ωB97M-V": -0.86}, {"member": "bare Mo(110)", "r²SCAN+rVV10": -1.9, "rev-vdW-DF2": -1.68, "optB88-vdW": -1.65}, {"member": "bare TiN(100)", "r²SCAN+rVV10": -0.52, "rev-vdW-DF2": -0.45, "optB88-vdW": -0.64}], "agreement": {"margin": 0.1, "all methods": {"on_each_member's_sign": {"agree": 4, "disagree": 0}, "on_each_pair's_order": {"agree": 4, "disagree": 0, "too_close_to_tell": 2}}, "rev-vdW-DF2 against r²SCAN+rVV10": {"on_each_member's_sign": {"agree": 4, "disagree": 0}, "on_each_pair's_order": {"agree": 4, "disagree": 0, "too_close_to_tell": 2}, "mean_difference": 0.128, "mean_absolute_difference_as_percent_of_the_mean_size": 14.4, "mean_absolute_difference_in_changes_between_members_as_percent_of_their_mean_size": 12.7}, "optB88-vdW against r²SCAN+rVV10": {"on_each_member's_sign": {"agree": 4, "disagree": 0}, "on_each_pair's_order": {"agree": 5, "disagree": 0, "too_close_to_tell": 1}, "mean_difference": -0.0175, "mean_absolute_difference_as_percent_of_the_mean_size": 16.1, "mean_absolute_difference_in_changes_between_members_as_percent_of_their_mean_size": 24.7}, "HSE06-D3(BJ) against r²SCAN+rVV10": {"on_each_member's_sign": {"agree": 2, "disagree": 0}, "on_each_pair's_order": {"agree": 1, "disagree": 0}, "mean_difference": -0.07, "mean_absolute_difference_as_percent_of_the_mean_size": 12.6, "mean_absolute_difference_in_changes_between_members_as_percent_of_their_mean_size": 28.6}, "ωB97M-V against r²SCAN+rVV10": {"on_each_member's_sign": {"agree": 2, "disagree": 0}, "on_each_pair's_order": {"agree": 1, "disagree": 0}, "mean_difference": -0.12, "mean_absolute_difference_as_percent_of_the_mean_size": 21.6, "mean_absolute_difference_in_changes_between_members_as_percent_of_their_mean_size": 76.2}}}, {"quantity": "the energy of the fastest reaction's top on the layer with one molecule missing, from the reactants, in eV", "methods_and_checks": ["Plane-wave PAW DFT on slabs in the DFT code. Learned potentials proposed the structures, r²SCAN+rVV10 converged them, and any other method is a single point on those. Energies have no zero-point terms. Each member has the fastest of its searched reactions, by transition-state theory at 250 °C and 10 Pa, so the sort can change along the series. A product can fall back until its by-product leaves, or until a further step uses it up, which is assumed to take a second. An H atom that splits off an arriving molecule on a metal is assumed not to return. The layer is one packing in a small periodic cell, on an ideal slab, and a missing molecule repeats in every cell. A real layer has a range of gaps, and boundaries and dirt, and can spread aside to make room. A co-reactant can also change it, as by hydrolysing a silane's remaining ligands. So these numbers don't say whether a real film grows. No barrier in a layer has been checked against a measurement. Forty cases on layers were searched again, from another seed and with twice the effort. In r²SCAN+rVV10, 76 bound states moved by 0.06 eV on average (5% of the binding), and three were lower by 0.2 to 0.9 eV. 126 reactions' tops moved by 0.15 eV (13% of their mean distance from the gas's level): 12 were lower by 0.2 to 1.3 eV, and 14 higher by 0.2 to 1.0. So the fastest rate at 250 °C moved over a hundredfold on 17 of 75 faces. Both searches share their potentials and their rules for sites, and can miss the same path. These are calculated steps on ideal slabs, and no forecast of whether or where a film grows, even where the methods agree. A rule that we built on such steps called 22 of 50 published cases of selective deposition rightly (44%), where always saying “no selectivity” gets 25."], "members": [{"member": "amorphous Al₂O₃ with 7.2 OH per nm²", "note": "O–H* + InCp → O–In* + CpH.", "r²SCAN+rVV10": 0.55, "rev-vdW-DF2": 0.59, "optB88-vdW": 0.34, "HSE06-D3(BJ)": 0.52, "ωB97M-V": 0.47}, {"member": "amorphous HfO₂ with 6.7 OH per nm²", "note": "O–H* + InCp → O–In* + CpH.", "r²SCAN+rVV10": 0.28, "rev-vdW-DF2": 0.39, "optB88-vdW": 0.12, "HSE06-D3(BJ)": 0.17, "ωB97M-V": 0.32}, {"member": "bare Mo(110)", "note": "InCp → In* + C₅H₅*.", "r²SCAN+rVV10": -1.58, "rev-vdW-DF2": -1.21, "optB88-vdW": -1.09}, {"member": "bare TiN(100)", "note": "[C₆H₅N]H* + InCp → [C₆H₅N]In* + CpH, where the inhibitor's group is in square brackets.", "r²SCAN+rVV10": 0.86, "rev-vdW-DF2": 1.05, "optB88-vdW": 0.87}], "agreement": {"margin": 0.1, "all methods": {"on_each_member's_sign": {"agree": 4, "disagree": 0}, "on_each_pair's_order": {"agree": 6, "disagree": 0}}, "rev-vdW-DF2 against r²SCAN+rVV10": {"on_each_member's_sign": {"agree": 4, "disagree": 0}, "on_each_pair's_order": {"agree": 6, "disagree": 0}, "mean_difference": 0.178, "mean_absolute_difference_as_percent_of_the_mean_size": 21.7, "mean_absolute_difference_in_changes_between_members_as_percent_of_their_mean_size": 14.1}, "optB88-vdW against r²SCAN+rVV10": {"on_each_member's_sign": {"agree": 4, "disagree": 0}, "on_each_pair's_order": {"agree": 6, "disagree": 0}, "mean_difference": 0.0325, "mean_absolute_difference_as_percent_of_the_mean_size": 26.6, "mean_absolute_difference_in_changes_between_members_as_percent_of_their_mean_size": 29.9}, "HSE06-D3(BJ) against r²SCAN+rVV10": {"on_each_member's_sign": {"agree": 2, "disagree": 0}, "on_each_pair's_order": {"agree": 1, "disagree": 0}, "mean_difference": -0.07, "mean_absolute_difference_as_percent_of_the_mean_size": 16.9, "mean_absolute_difference_in_changes_between_members_as_percent_of_their_mean_size": 29.6}, "ωB97M-V against r²SCAN+rVV10": {"on_each_member's_sign": {"agree": 2, "disagree": 0}, "on_each_pair's_order": {"agree": 1, "disagree": 0}, "mean_difference": -0.02, "mean_absolute_difference_as_percent_of_the_mean_size": 14.5, "mean_absolute_difference_in_changes_between_members_as_percent_of_their_mean_size": 44.4}}}]}